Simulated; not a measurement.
{"formula": "La4Sn2As", "space_group": "I-42d", "property": "orbital make-up of the electronic states", "method": {"name": "r²SCAN, with Löwdin's projections of the states", "program": "our DFT code", "known_error": "In our tests on 61 crystals, our DFT code and VASP agreed within 0.05 eV on a centre and 1 point on a share nine times in ten, but another choice of orbitals often changes a share by 10 to 60% of itself, and typically moves a centre by 0.1 eV, or by 0.3 for an early metal's d and 0.7 for a metal's p."}, "notes": ["Our DFT code projects the states on free atoms' orbitals, made orthogonal by Löwdin's method, and our own script averages over energy, so counts and shares are approximate.", "A shell's centre is the mean energy of the middle 80% of its filled states, over all its element's atoms, and its marks are the means around their 10% and 90% points. Its count includes its share of the bonds, so a formally empty shell has one too.", "Energies are from the Fermi level, and states are counted down to −12 eV, or −17 for La 5d, Sn 5s, Sn 5p, As 4s and As 4p. A shell may have gaps between its marks, so its centre is a mean and needn't be a level. Weight in a distant band can pull a mark far out, and the centre too.", "Densities of states are of both spins, and are converged to about 5%, except beside narrow peaks and in dips. Those at the Fermi level are averaged over about 0.1 eV, so beside a steep edge they take in its tail.", "The rest of the states lies in shells that aren't named, such as most elements' outer s, or in no orbital, as between the atoms. Most metals' empty p shells aren't projected on, so their neighbours' counts and shares take in part of that weight.", "The d shell of La is wide enough to take in part of the neighbours' states, so its weight in the filled states and at the Fermi level can be too high.", "The f shell of La is empty in the free atom, so its count is mixed in from other states, and its weight in the filled states and at the Fermi level depends much on the projection.", "These states are calculated without spin–orbit coupling, which would split Sn 5p."], "caution": "The crystal's structure or ground state is in some doubt; see the notes after the results.", "values": {"filled_shells": {"La 5d": {"electrons_per_atom": 2.0, "centre_eV": -1.99, "lower_mark_eV": null, "upper_mark_eV": -0.4}, "La 4f": {"electrons_per_atom": 0.1, "centre_eV": -1.47, "lower_mark_eV": -3.9, "upper_mark_eV": -0.4}, "Sn 5s": {"electrons_per_atom": 1.3, "centre_eV": -7.0, "lower_mark_eV": -7.3, "upper_mark_eV": -6.3}, "Sn 5p": {"electrons_per_atom": 3.0, "centre_eV": -1.58, "lower_mark_eV": -2.7, "upper_mark_eV": -0.8}, "As 4s": {"electrons_per_atom": 1.5, "centre_eV": -10.56, "lower_mark_eV": -10.6, "upper_mark_eV": -10.4}, "As 4p": {"electrons_per_atom": 3.8, "centre_eV": -2.68, "lower_mark_eV": -3.3, "upper_mark_eV": -1.6}}, "states_at_the_fermi_level_per_eV_per_atom": 0.76, "mean_states_per_eV_per_atom_in_ranges_from_the_fermi_level": {"−1.5 to 0 eV": 0.67, "−0.3 to 0 eV": 0.47, "0 to 0.3 eV": 1.06, "0 to 1.5 eV": 1.22}, "shares_at_the_fermi_level_percent": {"La 5d": 81, "La 4f": 7, "Sn 5p": 5, "As 4p": 2, "the rest": 5}, "states_at_the_fermi_level_per_eV_per_atom_of_its_element": {"La 5d": 1.08, "La 4f": 0.089, "Sn 5s": 0.008, "Sn 5p": 0.15, "As 4s": 0.008, "As 4p": 0.082}}, "structure": {"cell": {"a": 9.613, "c": 9.744}, "sites": [["La", "16e", 0.0695, 0.1906, 0.3021], ["Sn", "8d", 0.3795, 0.25, 0.125], ["As", "4a", 0, 0, 0]], "relaxed_in": "r²SCAN", "starting_structure": "a guess, made by putting other elements into a structure that a learned potential had relaxed, and scaling its cell"}, "ground_state": {"method": "r²SCAN", "program": "our DFT code", "energy_above_hull_meV_per_atom": 44, "magnetic_order": "ferromagnetic", "kind_of_order_is_decided_in_this_method": false}, "notes_on_the_results": {"notes": ["Part of La 5d lies far down, among the s bands, which pull its lower mark down to −5.7 eV, so that isn't given as a value.", "Within 1.5 eV of the Fermi level the density of states, per eV and atom and averaged over about 0.1 eV, is highest (3.23) at the upper end of that range. Within 1.5 eV of the Fermi level it is lowest (0.080) at −0.40 eV.", "The remaining notes are on the crystal's structure and ground state.", "The magnetic order is undecided, since the lowest states are too close to rank with confidence. DFT often gives a metal weak moments that the real one lacks, so this one's may not be real."]}, "run_times": {"this_property": ["Our DFT code, r²SCAN single point with density of states (14 atoms, 6×6×6 k-mesh, 10×10×10 k-mesh for the density of states, spin-polarised): 3.2 min on 16 vCPUs (AMD EPYC)."]}}